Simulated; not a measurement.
{"solid": "Nb2P5", "about": "A crystal that was tested as a rival to conductors in their atomic layer deposition. It may be unstable, or no solid at these temperatures. It was relaxed from a database's structure, with no shaking. No other forms were searched, so this needn't be the lowest or the usual one.", "method": "Plane-wave PAW DFT, with no Hubbard U or spin–orbit coupling. rev-vdW-DF2 made the structures, and the other functionals are single points on those. Each energy had a search for lower electronic states, and is extrapolated to no smearing. optB88-vdW is close kin to rev-vdW-DF2, so their agreement shows little, and RPBE has no dispersion, which leaves layered and molecular crystals strained or unbound. Every functional's thermal terms come from rev-vdW-DF2's harmonic phonons (by phonopy), at a fixed volume, with no electronic, magnetic or configurational entropy. Melting, sublimation and other changes of phase are ignored.", "lab_check": "This sort of solid hasn't been checked against measurements here.", "formation_in_eV_an_atom": {"from": "solid Nb and black phosphorus", "static_energy": {"rev-vdW-DF2": -0.623, "r²SCAN+rVV10": -0.665, "optB88-vdW": -0.588, "RPBE": -0.583}, "agreement_on_that": "The methods agree on the sign, and range over 0.08 eV an atom, or 13% of their mean.", "enthalpy_at_298_K": {"rev-vdW-DF2": -0.621, "r²SCAN+rVV10": -0.664, "optB88-vdW": -0.587, "RPBE": -0.581}, "free_energy_at_200_°C": {"rev-vdW-DF2": -0.597, "r²SCAN+rVV10": -0.639, "optB88-vdW": -0.562, "RPBE": -0.557}, "free_energy_at_300_°C": {"rev-vdW-DF2": -0.591, "r²SCAN+rVV10": -0.634, "optB88-vdW": -0.557, "RPBE": -0.551}, "free_energy_at_400_°C": {"rev-vdW-DF2": -0.586, "r²SCAN+rVV10": -0.629, "optB88-vdW": -0.551, "RPBE": -0.546}}, "in_rev-vdW-DF2": {"space_group": "Pnma (62)", "volume_in_Å³_an_atom": 15.97, "shortest_distances_in_Å": {"Nb–Nb": 2.998, "Nb–P": 2.501, "P–P": 2.176}, "structure": {"cell": {"a_Å": 16.808, "b_Å": 3.353, "c_Å": 7.932, "alpha": 90.0, "beta": 90.0, "gamma": 90.0}, "fractional_positions": "Nb 0.7734 0.2500 0.3278; Nb 0.2266 0.7500 0.6722; Nb 0.7266 0.7500 0.8278; Nb 0.2734 0.2500 0.1722; Nb 0.5951 0.2500 0.3361; Nb 0.4049 0.7500 0.6639; Nb 0.9049 0.7500 0.8361; Nb 0.0951 0.2500 0.1639; P 0.6851 0.7500 0.1520; P 0.3149 0.2500 0.8480; P 0.8149 0.2500 0.6520; P 0.1851 0.7500 0.3480; P 0.8160 0.2500 0.0064; P 0.1840 0.7500 0.9936; P 0.6840 0.7500 0.5064; P 0.3160 0.2500 0.4936; P 0.0405 0.2500 0.4607; P 0.9595 0.7500 0.5393; P 0.4595 0.7500 0.9607; P 0.5405 0.2500 0.0393; P 0.3837 0.7500 0.1832; P 0.6163 0.2500 0.8168; P 0.1163 0.2500 0.6832; P 0.8837 0.7500 0.3168; P 0.9780 0.7500 0.1207; P 0.0220 0.2500 0.8793; P 0.5220 0.2500 0.6207; P 0.4780 0.7500 0.3793"}, "phonons": {"atoms_in_the_supercell": 84, "highest_in_cm⁻¹_with_no_LO–TO_splitting": 483, "zero_point_energy_in_eV_an_atom": 0.05, "entropy_at_298_K_in_J/K_a_mole_of_formula_units": 155.3}}, "run_times": ["rev-vdW-DF2 relaxation of a crystal (28 atoms): 18 s on 16 vCPUs (AMD EPYC).", "rev-vdW-DF2 single point, with a search for lower electronic states (28 atoms): 30 s on 16 vCPUs (AMD EPYC).", "r²SCAN+rVV10 single point, with a search for lower electronic states (28 atoms): 51 s on 16 vCPUs (AMD EPYC).", "optB88-vdW single point, with a search for lower electronic states (28 atoms): 39 s on 16 vCPUs (AMD EPYC).", "RPBE single point, with a search for lower electronic states (28 atoms): 25 s on 16 vCPUs (AMD EPYC).", "rev-vdW-DF2 forces for phonopy's finite displacements, in the DFT code (84 atoms): 773 s on 16 vCPUs (AMD EPYC)."]}